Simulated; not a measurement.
{"formula": "FrHS2O7", "space_group": "P-1", "property": "Bader charges", "method": {"name": "r²SCAN, with Bader's analysis of the density", "program": "our DFT code", "known_error": "In our tests on over 100 crystals, our DFT code's and VASP's mean charges of an element differed by 0.01 e in the median, and by about 0.3 e at most, in perchlorates, where our DFT code's match a calculation with all the electrons."}, "notes": ["Sites are numbered by element in the order of the structure's list, and are given only where an element's atoms differ by 0.05 e or more.", "A Bader charge is not an oxidation state: in a salt it's usually smaller, and in an alloy it also counts how the atoms share the space.", "Our own script averages the atoms' charges, and gives any maximum of the density on a bond between two like atoms of a non-metal or metalloid to those atoms.", "The values leave out spin–orbit coupling.", "The remaining notes are on the crystal's structure and ground state.", "Nearly all the compounds of Fr from which the hull is built are copies of like elements' compounds, so a missing competing phase is likelier than usual.", "The gap in r²SCAN is typically 20 to 30% too narrow, by our tests."], "values": {"mean_charges_e": {"Fr": 0.96, "H": 0.68, "S": 3.96, "O": -1.37}, "charges_of_unlike_sites_e": {"O1": -1.33, "O2": -1.39, "O3": -1.38, "O4": -1.4, "O5": -1.39, "O6": -1.41, "O7": -1.27}, "mean_basin_volumes_Å3": {"Fr": 41.6, "H": 1.3, "S": 3.9, "O": 17.6}}, "structure": {"cell": {"a": 5.446, "b": 8.146, "c": 9.01, "alpha": 94.27, "beta": 104.17, "gamma": 105.6}, "sites": [["Fr", "2i", 0.2091, 0.3155, 0.145], ["H", "2i", 0.1913, 0.8939, 0.3396], ["S", "2i", 0.1388, 0.2961, 0.6227], ["S", "2i", 0.4799, 0.1379, 0.8241], ["O", "2i", 0.1077, 0.8621, 0.4267], ["O", "2i", 0.1444, 0.396, 0.7621], ["O", "2i", 0.1665, 0.3751, 0.4899], ["O", "2i", 0.2411, 0.0326, 0.8507], ["O", "2i", 0.3535, 0.9564, 0.2241], ["O", "2i", 0.3766, 0.7105, 0.0624], ["O", "2i", 0.3826, 0.2164, 0.6583]], "relaxed_in": "r²SCAN", "starting_structure": "a guess, made by putting other elements into another crystal's structure, with its cell estimated from like compounds, by learned potentials and a fit to DFT's volumes"}, "ground_state": {"method": "r²SCAN", "program": "our DFT code", "energy_above_hull_meV_per_atom": 0, "magnetic_order": "none"}, "notes_on_the_results": {"notes": ["The basins leave out 6% of the cell, where the density is under 0.001 electrons per bohr³."]}, "run_times": {"this_property": ["Our DFT code, r²SCAN single point with Bader charges (22 atoms, 112 k-points): 33 s on 16 vCPUs (Intel Xeon)."]}}